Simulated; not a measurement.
{"formula": "Fr4Ag6S5", "space_group": "P31m", "property": "relaxed structure and formation energy", "method": {"name": "r²SCAN+rVV10", "program": "dft", "known_error": "On compounds with a large volume per atom in our tests, it missed measured formation enthalpies by 0.06 eV per atom and volumes by 1.7% on average."}, "notes": ["A learned potential took the relaxation's first steps, and DFT finished it. No distortion of lower symmetry was looked for, except any that an order of spins or orbitals brings, so the crystal may be unstable against one.", "The values with spin–orbit coupling rest on a further run, with no atom moved. All the others leave it out.", "The hull is built from a list of measured and predicted phases of these elements, in the same method. Most of those were relaxed by a learned potential and then loosely by DFT, which in a few left the potential's cell as it was.", "A label such as Fr1 counts that element's sites, in the structure's order.", "The formation energy is relative to bcc Fr (a calculated form, as the solid has never been made), fcc Ag and orthorhombic S₈.", "Our list of phases has no other structure of this formula, so none was compared.", "Nearly all the compounds of Fr from which the hull is built are copies of like elements' compounds, so a missing competing phase is likelier than usual.", "Francium has no stable isotope, so this crystal is radioactive.", "r²SCAN+rVV10 puts Cu's and Ag's filled d levels too high, so such a compound's gap is typically 0.6 to 1.1 eV too narrow, and can close."], "structure": {"cell": {"a": 10.019, "c": 5.821}, "sites": [["Fr", "1a", 0, 0, 0], ["Fr", "3c", 0.3807, 0, 0.3756], ["Ag", "6d", 0.1693, 0.6986, 0.8432], ["S", "2b", "1/3", "2/3", 0.1016], ["S", "3c", 0.7291, 0, 0.5966]], "relaxed_in": "r²SCAN+rVV10", "before_relaxation": {"source": "a guess, made by putting other elements into another crystal's structure, with its cell estimated from like compounds, by learned potentials and a fit to DFT's volumes", "space_group": "P31m", "cell": {"a": 10.145, "c": 6.042}, "sites": [["Fr", "1a", 0, 0, 0], ["Fr", "3c", 0.3812, 0, 0.422], ["Ag", "6d", 0.1692, 0.6979, 0.8927], ["S", "2b", "1/3", "2/3", 0.1503], ["S", "3c", 0.7232, 0, 0.6427]]}}, "values": {"formation_energy_eV_per_atom": -0.637, "energy_above_hull_meV_per_atom": 15, "band_gap_eV": 2.48, "gap_is_direct": false, "least_direct_gap_eV": 2.63, "density_g_per_cm3": 5.58, "volume_Å3_per_atom": 33.73, "magnetic_order": "none", "formation_energy_with_spin_orbit_eV_per_atom": -0.639, "band_gap_with_spin_orbit_eV": 2.45, "least_direct_gap_with_spin_orbit_eV": 2.61, "dimensions_of_bonding": 3, "is_polar": true, "nearest_neighbours_Å": {"Ag–S": 2.36, "Fr–S": 3.51}, "neighbours": {"Fr1": "6 S (3 at 3.59 and 3 at 4.41 Å), 6 Ag at 4.24 Å and 3 Fr at 4.40 Å [distorted FrS₆ trigonal prism]", "Fr2": "5 S (2 at 3.51, 2 at 3.64 and 1 at 3.72 Å)", "Ag": "2 S at 2.36 Å (178° apart) and 3 Ag (1 at 2.94 and 2 at 3.16 Å)", "S1": "3 Ag at 2.36 Å and 3 Fr at 3.51 Å [SAg₃Fr₃ octahedron, angles 84 to 101°]", "S2": "2 Ag at 2.36 Å (77° apart) and 5 Fr (4 at 3.59 to 3.72 and 1 at 4.41 Å) [distorted SAg₂Fr₅ pentagonal bipyramid]"}, "shortest_distances_of_other_pairs_Å": {"Fr–Ag": 3.82}, "lowest_mixture_of_other_formulas": [{"formula": "FrAgS", "space_group": "Cmcm", "share_of_atoms": 0.6, "formation_energy_eV_per_atom": -0.76, "structure_is_by_analogy": true}, {"formula": "FrAg3S2", "space_group": "C2/m", "share_of_atoms": 0.4, "formation_energy_eV_per_atom": -0.49, "structure_is_by_analogy": true}], "energy_above_that_mixture_meV_per_atom": 15}, "notes_on_the_results": {"notes": ["No moments survive from a start with parallel spins.", "The band gap is indirect, from A to a point near k = (0.33, 0.33, 0.09). The least direct gap lies at Γ. Here k is in the reciprocal axes of the conventional cell."]}, "run_times": {"relaxation_and_ground_state": ["The learned potential PET-MAD, first guess at the structure, which DFT may not use (15 atoms): 9 s on 4 vCPUs (Intel Xeon).", "r²SCAN+rVV10 single point, 2 runs (15 atoms): 75 s (16 k-points) and 3.5 min (24 k-points, spin-polarised) on 4 vCPUs (Intel Xeon).", "r²SCAN+rVV10 single point (15 atoms, 112 k-points): 44 s on 16 vCPUs (Intel Xeon).", "r²SCAN+rVV10 relaxation (15 atoms, 24 k-points, 14 steps): 4.2 min on 16 vCPUs (Intel Xeon).", "r²SCAN+rVV10 single point with band energies, 2 runs (15 atoms, 24 k-points): 33 s (bands at 19 k-points) and 47 s (bands at 29 k-points) on 16 vCPUs (Intel Xeon).", "r²SCAN+rVV10+SOC single point with band energies (15 atoms, 16 k-points, bands at 8 k-points): 2.6 min on 16 vCPUs (Intel Xeon).", "Together these used 2.7 vCPU-hours."]}}